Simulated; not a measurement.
{"formula": "Na10CaSi12", "space_group": "I-43m", "property": "band gap", "method": {"name": "HSE06, without phonons or spin–orbit coupling, but for the values that name the coupling", "program": "dft", "known_error": "In our tests on 150 semiconductors to which it gave 1 to 4 eV, HSE06 missed the measured gap by 0.3 eV on average, and was up to about 1 eV too narrow in ionic ones."}, "notes": ["HSE06's band edges were sought on its k-mesh, at points where the ground state's bands lie at or near their edges, and where its own levels pointed to a narrower gap. So a place that symmetry doesn't fix is usually taken from those bands, and is only rough.", "Coordinates of k are in the reciprocal axes of the conventional cell."], "values": {"band_gap_eV": 1.37, "gap_type": "indirect", "valence_top_at": "near k = (0.13, 0, 0)", "conduction_bottom_at": "N", "least_direct_gap_eV": 1.49, "least_direct_gap_at": "N", "band_gap_with_spin_orbit_eV": 1.37}, "structure": {"cell": {"a": 10.14}, "sites": [["Na", "8c", 0.2007, 0.2007, 0.2007], ["Na", "12d", 0.25, 0.5, 0], ["Ca", "2a", 0, 0, 0], ["Si", "24g", 0.0851, 0.0851, 0.7396]], "relaxed_in": "r²SCAN", "starting_structure": "a guess, made by putting other elements into another crystal's structure, and relaxing or resizing it with learned potentials"}, "ground_state": {"method": "r²SCAN", "program": "dft", "energy_above_hull_meV_per_atom": 12, "band_gap_eV": 1.17, "magnetic_order": "none"}, "notes_on_the_results": {"notes": ["Spin–orbit coupling doesn't change the gap in r²SCAN on this structure, and so is taken not to change HSE06's."]}, "run_times": {"this_property": ["HSE06 single point with band energies (23 atoms, 3×3×3 k-mesh, bands at 4 k-points): 67 s on 16 vCPUs (Intel Xeon).", "r²SCAN+SOC single point with band energies (23 atoms, 3×3×3 k-mesh, with a search for the band edges over many further k-points): 57 s on 16 vCPUs (Intel Xeon).", "Together these used 33 vCPU-minutes.", "Of these, the runs added for a study of the band edges with spin–orbit coupling (methods run: r²SCAN+SOC) used 15 vCPU-minutes.", "A calculation may also rest on runs that weren't added for it."]}}